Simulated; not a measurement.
{"series": "Core-level shifts of Ca in monoclinic ZrO₂", "what_changes": "its site, its partner and the charge", "about": "These values are gathered from the members' own records, and the series may have further members that aren't given here. A pair of members is compared in the methods that have both. The methods disagree on it if two put it in opposite orders, each by more than any stated margin, and it's otherwise too close to tell if one is within that margin. Signs are counted likewise. A percentage is null where the mean size is within the margin. Agreement between methods doesn't show that they're right.", "quantities": [{"quantity": "its Ca 2p shift, against the line of Ca_Zr(-2) in the same crystal, in eV", "methods_and_checks": ["Each is a ΔSCF shift in VASP, with a whole core hole, on r²SCAN's structure in a cell of 144 sites, and is positive for a higher binding energy. A small v is a vacancy. This method missed its lab check: r²SCAN's shifts of hosts' atoms were a mean 56% off those measured for the same bonds at surfaces, at interfaces and in films, mostly too large at charged defects and too small at neutral ones, and its shifts of guests were 89% off. That of Si–H in silicon had the wrong sign, and no metal's line was checked."], "members": [{"member": "Al_Zr–Ca_Zr(-3)", "note": "The Ca has 7 O at 2.22 to 2.49 Å.", "r²SCAN": 0.16, "HSE06": 0.17, "PBEsol": 0.14}, {"member": "C_O–Ca_Zr(-2)", "note": "The Ca has 6 O at 2.20 to 2.38 Å. The empty site of O is of kind 2 of 2, which has 3 Zr at 2.05 to 2.16 Å in the perfect crystal.", "r²SCAN": 0.28, "HSE06": 0.32, "PBEsol": 0.25}, {"member": "Ca_Zr–Cl_O(-1)", "note": "The Ca has 6 O at 2.21 to 2.44 Å and 1 Cl at 2.66 Å. The site of O that holds Cl is of kind 2 of 2, which has 3 Zr at 2.05 to 2.16 Å in the perfect crystal.", "r²SCAN": 0.5, "HSE06": 0.53, "PBEsol": 0.46}, {"member": "Ca_Zr–F_O(-1)", "note": "The Ca has 6 O at 2.20 to 2.39 Å and 1 F at 2.24 Å. The site of O that holds F is of kind 2 of 2, which has 3 Zr at 2.05 to 2.16 Å in the perfect crystal.", "r²SCAN": 0.45, "HSE06": 0.47, "PBEsol": 0.43}, {"member": "Ca_Zr–F_i(-3)", "note": "The Ca has 7 O at 2.25 to 2.48 Å and 1 F at 2.47 Å.", "r²SCAN": 0.25, "HSE06": 0.24, "PBEsol": 0.21}, {"member": "Ca_Zr–Ge_Zr(-2)", "note": "The Ca has 7 O at 2.22 to 2.48 Å.", "r²SCAN": 0.34, "HSE06": 0.35, "PBEsol": 0.31}, {"member": "Ca_Zr–H_i(-1)", "note": "The Ca has 1 H at 2.19 Å and 7 O at 2.25 to 2.38 Å.", "r²SCAN": 0.34, "HSE06": 0.36, "PBEsol": 0.31}, {"member": "Ca_Zr–Hf_Zr(-2)", "note": "The Ca has 7 O at 2.21 to 2.41 Å.", "r²SCAN": 0.02, "HSE06": 0.02, "PBEsol": 0.02}, {"member": "Ca_Zr–N_O(+3)", "note": "The Ca has 6 O at 2.15 to 2.35 Å. The empty site of O is of kind 2 of 2, which has 3 Zr at 2.05 to 2.16 Å in the perfect crystal.", "r²SCAN": 1.33, "HSE06": 1.43, "PBEsol": 1.28}, {"member": "Ca_Zr–Nb_Zr(-1)", "note": "The Ca has 7 O at 2.20 to 2.38 Å.", "r²SCAN": 0.3, "HSE06": 0.3, "PBEsol": 0.28}, {"member": "Ca_Zr–Si_Zr(-2)", "note": "The Ca has 7 O at 2.20 to 2.43 Å.", "r²SCAN": 0.49, "HSE06": 0.51, "PBEsol": 0.45}, {"member": "Ca_Zr–Ta_Zr(-1)", "note": "The Ca has 7 O at 2.22 to 2.40 Å.", "r²SCAN": 0.27, "HSE06": 0.28, "PBEsol": 0.26}, {"member": "Ca_Zr–Ti_Zr(-2)", "note": "The Ca has 7 O at 2.22 to 2.43 Å.", "r²SCAN": 0.26, "HSE06": 0.27, "PBEsol": 0.25}, {"member": "Ca_Zr–v_O(-2)", "note": "The Ca has 6 O at 2.20 to 2.41 Å. The empty site of O is of kind 2 of 2, which has 3 Zr at 2.05 to 2.16 Å in the perfect crystal.", "r²SCAN": -0.27, "HSE06": -0.27, "PBEsol": -0.23}, {"member": "Ca_Zr–v_O(0)", "note": "The Ca has 6 O at 2.20 to 2.34 Å. The empty site of O is of kind 2 of 2, which has 3 Zr at 2.05 to 2.16 Å in the perfect crystal.", "r²SCAN": 0.9, "HSE06": 0.95, "PBEsol": 0.85}], "agreement": {"margin": 0.1, "all methods": {"on_each_member's_sign": {"agree": 14, "disagree": 0, "too_close_to_tell": 1}, "on_each_pair's_order": {"agree": 79, "disagree": 0, "too_close_to_tell": 26}}, "HSE06 against r²SCAN": {"on_each_member's_sign": {"agree": 14, "disagree": 0, "too_close_to_tell": 1}, "on_each_pair's_order": {"agree": 79, "disagree": 0, "too_close_to_tell": 26}, "mean_difference": 0.0207, "mean_absolute_difference_as_percent_of_the_mean_size": 5.4, "mean_absolute_difference_in_changes_between_members_as_percent_of_their_mean_size": 7.3}, "PBEsol against r²SCAN": {"on_each_member's_sign": {"agree": 14, "disagree": 0, "too_close_to_tell": 1}, "on_each_pair's_order": {"agree": 79, "disagree": 0, "too_close_to_tell": 26}, "mean_difference": -0.0233, "mean_absolute_difference_as_percent_of_the_mean_size": 7.0, "mean_absolute_difference_in_changes_between_members_as_percent_of_their_mean_size": 6.5}}}]}